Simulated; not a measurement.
{"title": "Ordered monolayers of R–COOH (R = 12,12,12-trifluorododecyl) on bare monoclinic HfO₂(-111)", "method": "Plane-wave PAW DFT in VASP 6.6.1, at 0 K with no vibrations. rev-vdW-DF2 relaxed the structures, and r²SCAN+rVV10, optB88-vdW and BEEF-vdW are single points on those. The three vdW-DFs use VASP's recommended PAW datasets at 500 eV, and r²SCAN+rVV10 harder ones at 600 eV. The single points have real-space projectors, a dipole correction and on a metal a finer mesh of k-points than the relaxations. Smearing is Gaussian, of 0.15 eV on a metal and otherwise 0.03, and energies are extrapolated to none. At each density, rigid molecules with extended chains were packed from random starts, the learned potential PET-MAD-S with D3 relaxed and varied the best of those, and DFT relaxed the lowest few. The free molecule is the lowest of up to four conformers, with its chain extended. A second search on the potential began from the lowest arrangements of the heads and their protons that it had found with ethyl tails. Where a layer seemed to lie too high it had a further start, which was built from a like layer with another tail or on a like face, or came from a longer search on the potential.", "known_errors": "This kind of calculation missed our marks against measured monolayers, each of which was compared at its measured density, or else at the one with the lowest energy per molecule. For 33 layers the change of work function was off by 0.5 to 0.6 eV (69 to 87%, by the functional), mostly too negative, which is about as poor as guessing one value. Only 8 of those were measured from a clean face, and there rev-vdW-DF2 was off by 0.4 eV (56%). The tilts of 22 were off by 23° (109%), mostly too large. The thicknesses of 13 were off by 18%, and the densities of 18 by 19%, both mostly too small. The energies are unchecked. A second, harder search of 55 random layers found a packing over 0.1 eV lower for 3 of them, by up to 0.3 eV (16%). It moved their changes of work function, which depend strongly on the packing, by about 0.14 eV (12%) on average, and by up to 1.6 eV. Finer k-points moved 16 layers' energies by at most 0.02 eV (0.3% on average). The layer is a perfect crystal with at most three molecules in its cell, on a flat face. So small a cell can space the heads unevenly, which overstates a layer's crowding. A real layer has disordered chains, domains and pinholes, and may rebuild the face, as thiolates do on Cu, Ag and Au by binding adatoms. The search started from the stated form of the head, with acidic protons free to move, so another form may be lower. No barrier to forming the layer, or to its falling apart, was calculated. The energies leave out the entropy that a gas loses on binding, and any solvent, so they don't by themselves say which density forms. ", "face": {"name": "bare monoclinic HfO₂(-111)", "made": "The slab was cut from the bulk crystal, with 3 trilayers, of which the lowest is held. Its back is bare and relaxed. It keeps the lattice constants of r²SCAN+rVV10, and was relaxed again in each layer's own cell."}, "molecule": {"formula": "C₁₃H₂₃F₃O₂", "smiles": "OC(=O)CCCCCCCCCCCC(F)(F)F", "R": "12,12,12-trifluorododecyl"}, "equation": "R–COOH → RCOO* + H*", "notation": "* marks what is on the face, and a negative energy is downhill from the clean face and the gas. The H* is on one of the face's anions. A tilt is from the face's normal, and the thickness runs from the clean face's highest atom to each molecule's highest, both other than H, and is averaged over the cell's molecules. The change of work function is that of the vacuum level over the face, against that under the slab. It leaves out band bending.", "layers": [{"molecules_per_nm²": 4.58, "area_per_molecule_Å²": 21.8, "molecules_in_the_cell": 2, "k_points": "3×3", "energy_of_the_equation_per_molecule_eV": {"rev-vdW-DF2": -2.82, "r²SCAN+rVV10": -3.13, "optB88-vdW": -3.39, "BEEF-vdW": -2.08}, "energy_per_area_in_rev-vdW-DF2_eV_per_nm²": -12.9, "change_of_work_function_eV": {"rev-vdW-DF2": -0.19, "r²SCAN+rVV10": -0.16, "optB88-vdW": -0.17, "BEEF-vdW": -0.05}, "tilt_of_each_tail_degrees": [42, 39], "thickness_Å": 14.7, "gauche_bonds_within_the_cell's_tails": 0, "each_molecule's_bonds_to_the_face_Å": ["O–Hf 2.15, O–Hf 2.19", "O–Hf 2.22"], "packings_relaxed_with_the_potential": 476, "DFT's_other_packings_above_it_eV_per_molecule": [0.07, 0.15, 0.22]}, {"molecules_per_nm²": 2.29, "area_per_molecule_Å²": 43.7, "molecules_in_the_cell": 1, "k_points": "3×3", "energy_of_the_equation_per_molecule_eV": {"rev-vdW-DF2": -3.42, "r²SCAN+rVV10": -3.77, "optB88-vdW": -3.93, "BEEF-vdW": -2.88}, "energy_per_area_in_rev-vdW-DF2_eV_per_nm²": -7.8, "change_of_work_function_eV": {"rev-vdW-DF2": -1.16, "r²SCAN+rVV10": -1.15, "optB88-vdW": -1.15, "BEEF-vdW": -1.08}, "tilt_of_each_tail_degrees": [66], "thickness_Å": 8.8, "gauche_bonds_within_the_cell's_tails": 0, "each_molecule's_bonds_to_the_face_Å": ["O–Hf 2.18, O–Hf 2.23"], "packings_relaxed_with_the_potential": 240, "DFT's_other_packings_above_it_eV_per_molecule": [0.04, 0.05]}], "between_the_densities": {"molecules_per_nm²_with_the_lowest_energy_per_molecule": {"rev-vdW-DF2": 2.29, "r²SCAN+rVV10": 2.29, "optB88-vdW": 2.29, "BEEF-vdW": 2.29}, "one_density_is_within_0.05_eV_of_the_lowest_in_every_method": true, "energy_of_each_added_molecule_eV": {"from 2.29 to 4.58 per nm²": {"rev-vdW-DF2": -2.2, "r²SCAN+rVV10": -2.5, "optB88-vdW": -2.8, "BEEF-vdW": -1.3}}, "note": "An added molecule's energy is a small difference between two layers, which magnifies their errors several times."}, "structure_of_one_layer": {"molecules_per_nm²": 4.58, "cell_Å": [[6.265, 3.678, 0.0], [-5.605, 3.678, 0.0], [0.0, 0.0, 48.0]], "atoms_Å": ["O -3.95 3.17 1.00 held", "O 4.99 4.09 1.45 held", "O -1.22 4.18 1.55 held", "Hf -2.43 2.31 1.90 held", "O 2.56 4.31 1.95 held", "Hf 3.79 2.56 2.16 held", "Hf 0.65 3.77 2.45 held", "O 1.77 1.99 2.14 held", "Hf -5.03 3.99 2.42 held", "O 0.22 5.78 2.94 held", "O -0.57 2.21 3.15 held", "O -3.36 3.06 3.49 held", "O 3.74 2.91 4.13", "O 1.03 3.86 4.50", "O 0.23 0.27 4.74", "Hf -0.12 5.71 5.05", "O -1.39 4.10 5.20", "Hf -0.28 2.26 5.29", "Hf -3.33 3.50 5.48", "O -2.21 1.68 5.57", "Hf 2.79 3.78 5.75", "O 1.78 1.83 6.01", "O 1.64 5.60 6.27", "O 4.46 2.85 6.63", "O -0.24 2.69 7.33", "O -2.98 3.63 7.66", "O 2.42 3.66 7.86", "Hf 1.45 1.72 8.12", "O -5.42 3.81 8.26", "Hf 1.97 5.67 8.42", "Hf 4.51 3.29 8.65", "O 0.01 5.08 8.69", "Hf -1.26 3.47 8.96", "O -2.29 1.59 9.08", "O -2.44 5.37 9.43", "O 0.48 2.51 9.78", "O 1.09 -1.20 10.50", "C 0.05 -0.89 11.19", "O -1.04 -0.46 10.71", "C 0.17 -1.07 12.68", "C 0.93 -2.34 13.04", "C 1.02 -2.56 14.55", "C 1.80 -3.83 14.92", "C 1.89 -4.05 16.43", "C 2.66 -5.31 16.81", "C 2.77 -5.51 18.32", "C 3.53 -6.78 18.71", "C 3.64 -6.94 20.23", "C 4.38 -8.20 20.67", "C 4.46 -8.28 22.19", "C 5.14 -9.51 22.73", "F 6.44 -9.65 22.30", "F 4.52 -10.67 22.33", "F 5.16 -9.52 24.09", "H 0.69 -0.18 13.08", "H -0.85 -1.06 13.11", "H 1.94 -2.30 12.60", "H 0.44 -3.21 12.56", "H 1.50 -1.69 15.03", "H 0.00 -2.62 14.98", "H 1.33 -4.70 14.43", "H 2.82 -3.77 14.49", "H 0.87 -4.10 16.85", "H 2.37 -3.17 16.90", "H 3.68 -5.27 16.37", "H 2.18 -6.19 16.35", "H 1.76 -5.55 18.76", "H 3.26 -4.63 18.78", "H 4.55 -6.76 18.27", "H 3.03 -7.66 18.28", "H 2.62 -6.95 20.67", "H 4.14 -6.05 20.66", "H 5.40 -8.22 20.24", "H 3.87 -9.10 20.28", "H 3.45 -8.25 22.64", "H 5.00 -7.41 22.60", "O -1.43 3.46 11.18", "C -2.10 4.07 12.09", "O -2.89 5.04 11.86", "C -1.90 3.67 13.54", "C -1.10 2.41 13.85", "C -1.01 2.18 15.36", "C -0.23 0.93 15.79", "C -0.15 0.77 17.31", "C 0.60 -0.49 17.77", "C 0.67 -0.62 19.29", "C 1.41 -1.87 19.79", "C 1.47 -1.96 21.31", "C 2.19 -3.21 21.82", "C 2.27 -3.22 23.36", "C 2.94 -4.43 24.00", "F 3.97 -4.08 24.82", "F 3.45 -5.32 23.09", "F 2.07 -5.15 24.78", "H -1.43 4.55 14.03", "H -2.90 3.62 13.99", "H -0.09 2.49 13.42", "H -1.57 1.54 13.35", "H -0.54 3.07 15.83", "H -2.03 2.13 15.78", "H -0.70 0.03 15.35", "H 0.79 0.97 15.37", "H -1.18 0.74 17.72", "H 0.32 1.66 17.75", "H 1.63 -0.47 17.35", "H 0.12 -1.39 17.34", "H -0.35 -0.61 19.71", "H 1.16 0.28 19.72", "H 2.43 -1.88 19.37", "H 0.91 -2.77 19.38", "H 0.45 -1.92 21.73", "H 1.97 -1.06 21.71", "H 3.20 -3.26 21.39", "H 1.66 -4.11 21.47", "H 1.26 -3.14 23.80", "H 2.82 -2.33 23.71", "H -2.66 5.34 10.48", "H 0.49 2.28 10.73"]}, "run_times": ["rev-vdW-DF2 relaxation of a molecule in VASP, with the learned potential PET-MAD-S choosing the steps, 2 runs (41 atoms): 472 to 849 s each on 32 vCPUs (AMD EPYC).", "single points of a molecule in VASP, in rev-vdW-DF2, optB88-vdW, BEEF-vdW (41 atoms): 527 s on 32 vCPUs (AMD EPYC).", "single points of a molecule in VASP, in r²SCAN+rVV10 (41 atoms): 388 s on 32 vCPUs (Intel Xeon).", "search over packings with the learned potential PET-MAD-S and D3, 6 runs (58 to 118 atoms): 567 to 1,724 s each on 32 vCPUs (AMD EPYC, Intel Xeon).", "rev-vdW-DF2 relaxation in VASP, with the learned potential PET-MAD-S choosing the steps, 7 runs (77 to 118 atoms): 419 to 1,095 s each on 32 vCPUs (AMD EPYC, Intel Xeon).", "rev-vdW-DF2 relaxation in VASP, with the learned potential PET-MAD-S choosing the steps, 3 runs (36 atoms): 440 to 1,801 s each on 16 vCPUs (AMD EPYC).", "single points in VASP, in rev-vdW-DF2, optB88-vdW, BEEF-vdW, 2 runs (77 to 118 atoms): 532 to 810 s each on 32 vCPUs (AMD EPYC, Intel Xeon).", "single points in VASP, in r²SCAN+rVV10, 3 runs (36 to 118 atoms): 629 to 1,976 s each on 32 vCPUs (AMD EPYC, Intel Xeon).", "single points in VASP, in rev-vdW-DF2, with spin, 2 runs (77 to 118 atoms): 582 to 781 s each on 32 vCPUs (AMD EPYC, Intel Xeon).", "single points in VASP, in rev-vdW-DF2, optB88-vdW, BEEF-vdW (36 atoms): 883 s on 16 vCPUs (Intel Xeon).", "search over packings with the learned potential PET-MAD-S and D3, 6 runs (47 to 77 atoms): 266 to 929 s each on 16 vCPUs (AMD EPYC, Intel Xeon)."]}